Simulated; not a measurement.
{"formula": "Sr2Pt9Al16", "space_group": "Immm", "property": "plasma frequency and Fermi velocity", "method": {"name": "r²SCAN", "program": "The DFT code and BoltzTraP2 26.3.1", "known_error": "In our tests on 28 metals, its plasma frequencies missed the measured ones by 13% in the median and were mostly too high, most of all in the magnets Fe and FeSn, at 1.7 and 2.6 times the measured."}, "notes": ["BoltzTraP2 interpolated the bands from 1483 irreducible k-points. The sums over the Fermi surface are at 300 K, without spin–orbit coupling. The plasma frequency is Drude's, unscreened. All electrons are taken to have one mean free path λ, which isn't calculated. Correlations that make electrons heavier are left out."], "values": {"plasma_frequency_eV": 4.18, "rms_fermi_velocity_1e5_m_per_s": 5.88, "resistivity_times_mean_free_path_1e-16_ohm_m2": 18.4, "lowest_plasma_frequency_eV": 2.34, "highest_plasma_frequency_eV": 5.91, "resistivity_times_mean_free_path_along_best_axis_1e-16_ohm_m2": 10.3, "resistivity_times_mean_free_path_along_worst_axis_1e-16_ohm_m2": 43.4}, "structure": {"cell": {"a": 4.174, "b": 11.959, "c": 18.409}, "sites": [["Sr", "4i", 0, 0, 0.2288], ["Pt", "2a", 0, 0, 0], ["Pt", "4h", 0, 0.2505, 0.5], ["Pt", "4j", 0.5, 0, 0.3793], ["Pt", "8l", 0, 0.3104, 0.3418], ["Al", "4g", 0, 0.3844, 0], ["Al", "4j", 0.5, 0, 0.0854], ["Al", "8l", 0, 0.1174, 0.3933], ["Al", "8l", 0, 0.1708, 0.0793], ["Al", "8l", 0, 0.3054, 0.2048]], "relaxed_in": "r²SCAN", "starting_structure": "a guess, made by putting other elements into another crystal's structure, and relaxing or resizing it with learned potentials"}, "ground_state": {"method": "r²SCAN", "program": "dft", "energy_above_hull_meV_per_atom": 0, "magnetic_order": "none"}, "notes_on_the_results": {"notes": ["The plasma frequency is 5.91 eV along a, 3.48 along b and 2.34 along c, with a root mean square of 4.18. On their own k-mesh, these sums have 0.33 states per eV and atom at the Fermi level.", "The resistivity times λ is 10.3 × 10⁻¹⁶ Ω m² along a, 23.4 along b and 43.4 along c, with a harmonic mean of 18.4."]}, "run_times": {"this_property": ["r²SCAN single point with band energies, 11 runs (27 atoms, 144 k-points): from 20 s (bands at 44 k-points) to 1.7 min (bands at 320 k-points) on 16 vCPUs (AMD EPYC), summing to 11 min.", "BoltzTraP2, band interpolation and Boltzmann transport, 5 runs (27 atoms, 13 bands): from 3 s (44 irreducible k-points) to 15 s (1,483 irreducible k-points) on 4 vCPUs (Intel Xeon), summing to 35 s.", "Together these used 2.9 vCPU-hours."]}}